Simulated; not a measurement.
{"formula": "FrCaP", "space_group": "P4/nmm", "property": "Bader charges", "method": {"name": "r²SCAN+rVV10, with Bader's analysis of the density", "program": "our DFT code", "known_error": "In our tests on over 100 crystals, our DFT code's and VASP's mean charges of an element differed by 0.01 e in the median, and by about 0.3 e at most, in perchlorates, where our DFT code's match a calculation with all the electrons."}, "notes": ["A Bader charge is not an oxidation state: in a salt it's usually smaller, and in an alloy it also counts how the atoms share the space.", "Our own script averages the atoms' charges, and gives any maximum of the density on a bond between two like atoms of a non-metal or metalloid to those atoms.", "The values leave out spin–orbit coupling.", "The remaining notes are on the crystal's structure and ground state.", "Nearly all the compounds of Fr from which the hull is built are copies of like elements' compounds, so a missing competing phase is likelier than usual.", "The gap in r²SCAN+rVV10 is typically 20 to 30% too narrow, by our tests."], "values": {"mean_charges_e": {"Fr": 0.67, "Ca": 1.39, "P": -2.05}, "mean_basin_volumes_Å3": {"Fr": 44.5, "Ca": 15.2, "P": 45.5}}, "structure": {"origin_choice": 2, "cell": {"a": 5.067, "c": 8.199}, "sites": [["Fr", "2c", 0.25, 0.25, 0.3732], ["Ca", "2a", 0.75, 0.25, 0], ["P", "2c", 0.25, 0.25, 0.83]], "relaxed_in": "r²SCAN+rVV10", "starting_structure": "a guess, made by putting other elements into another crystal's structure, with its cell estimated from like compounds, by learned potentials and a fit to DFT's volumes"}, "ground_state": {"method": "r²SCAN+rVV10", "program": "our DFT code", "energy_above_hull_meV_per_atom": 0, "magnetic_order": "none"}, "run_times": {"this_property": ["Our DFT code, r²SCAN+rVV10 single point with Bader charges (6 atoms, 192 k-points): 22 s on 4 vCPUs (Intel Xeon)."]}}